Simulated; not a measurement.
{"series": "Pairs of S on a site of Si with a defect between the sites in silicon, at the charge +2", "what_changes": "the partner", "about": "These values are gathered from the members' own records, and the series may have further members that aren't given here. A pair of members is compared in the methods that have both. The methods disagree on it if two put it in opposite orders, each by more than any stated margin, and it's otherwise too close to tell if one is within that margin. Signs are counted likewise. A percentage is null where the mean size is within the margin. Agreement between methods doesn't show that they're right.", "quantities": [{"quantity": "the relaxation volume with the Fermi level tied to the conduction band's edge, in Å³", "methods_and_checks": ["Plane-wave PAW DFT, from supercells' stresses, with each method on its own lattice. Against measurements, and as a share of their mean size, HSE06 missed the volumes of 12 dopants in Si, Ge, GaAs and diamond by 20% on average, the pressure shifts of 16 levels in Si, Ge, GaAs and InP by 19%, and the traceless dipoles of 6 defects in Si and diamond by 26%, with every clear sign right. Most of those levels' shifts are largely the band's own. No other host was checked, and so no oxide or nitride."], "members": [{"member": "an interstitial Ni", "HSE06": 1.2, "DD-r²SCAN": 1.3, "r²SCAN": 1.4}, {"member": "an interstitial O", "HSE06": 5.3, "DD-r²SCAN": 5.4, "r²SCAN": 5.5}], "agreement": {"margin": 0.7, "all methods": {"on_each_member's_sign": {"agree": 2, "disagree": 0}, "on_each_pair's_order": {"agree": 1, "disagree": 0}}, "DD-r²SCAN against HSE06": {"on_each_member's_sign": {"agree": 2, "disagree": 0}, "on_each_pair's_order": {"agree": 1, "disagree": 0}, "mean_difference": 0.1, "mean_absolute_difference_as_percent_of_the_mean_size": 3.1, "mean_absolute_difference_in_changes_between_members_as_percent_of_their_mean_size": 0.0}, "r²SCAN against HSE06": {"on_each_member's_sign": {"agree": 2, "disagree": 0}, "on_each_pair's_order": {"agree": 1, "disagree": 0}, "mean_difference": 0.2, "mean_absolute_difference_as_percent_of_the_mean_size": 6.2, "mean_absolute_difference_in_changes_between_members_as_percent_of_their_mean_size": 0.0}}}]}